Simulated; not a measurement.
{"property": "nucleation of a metal on a surface: a small cluster, flat against heaped", "metal": "Mo", "atoms": 3, "substrate": "α-cristobalite SiO₂(101) with 4.9 Si–H per nm²", "series": ["Mo clusters on α-cristobalite SiO₂(101) with 4.9 Si–H per nm², by the number of atoms", "Clusters of 3 atoms on α-cristobalite SiO₂(101) with 4.9 Si–H per nm², by the metal", "Clusters of 3 Mo atoms, by the substrate"], "slab": "The slab was cut from the bulk crystal, with two sheets of tetrahedra. Its lowest layers are held at the bulk's places, and their cut bonds are capped with H. Its top was annealed with the learned potential PET-MAD-S 1.6, and r²SCAN+rVV10 then chose among several forms. Its cell has 104 atoms.", "method": "Plane-wave PAW DFT, with a dipole correction, a 2×2 k-mesh and 0.03 eV of Gaussian smearing, from which the energies are extrapolated to none. r²SCAN+rVV10 (cutoff 570 eV) chose the structures. PBEsol (510 eV) and rev-vdW-DF2 (510 eV) relaxed those again wherever they give a value, with no wider search. All are on r²SCAN+rVV10's lattice. In the DFT code each final energy had a search for lower electronic states with collinear spins, which doesn't try every magnetic order. There is no spin–orbit, zero-point or thermal term, and no vibrations were calculated. The free atom is in each method's lowest state, which needn't be the real atom's.", "search": "The learned potentials PET-MAD-S v1.6.0 and PET-OMat-S v1.0.0 (with D3) and a third one relaxed 370 random, grown and altered starts, and any that split or came within 4.3 Å of its periodic image was dropped. r²SCAN+rVV10 at 450 eV on a 1×1 k-mesh shifted off Γ began to relax 19 of their low structures, and went on with 11, of which 4 had the full settings. A potential also chose some of the relaxations' steps, but every structure here ends on DFT's own forces (at most 0.06 eV/Å, or 0.08 in the other relaxed methods).", "definitions": "A cluster is heaped if an atom sits on top of others, or stands over 1.2 Å above one and clearly further from the slab, so an upright one counts. Any other is called flat, and can be tilted, puckered or even three-dimensional. Either may be a saddle. One under which a bond of the slab has parted counts apart, as reacted. Reactions, alloying and defects weren't searched for. But for their difference, the energies are of the lower of flat and heaped, and a positive binding is a gain.", "known_errors": "This method missed our own marks against measurements. In r²SCAN+rVV10, dimers' binding on metals had a median error of 47% (0.09 eV; always guessing the measured median gives 34%), too strong in 6 of 14, with the right sign in 10 of 11 changes over 0.1 eV. Lone atoms' binding, nearly all on metals, had a median error of 26% (0.53 eV; always guessing the measured median gives 15%), too strong in 21 of 26, with the right sign in 48 of 62 changes over 0.1 eV. Whether the flat cluster of six is the lower gave the observed wetting in 50 of 59 pairs, and wrongly said 'wets' in 9 and 'does not wet' in 0, while guessing that metals alone are wetted gets 50. No nitride, silica or passivated face was among these. A search of twice the effort from another seed, on 25 random pairs of this sort, ended over 0.1 eV lower for 8 of 129 structures and as much higher for 1 (by at most 1.2 eV, or 11% of that one's binding against free atoms). It found 6 forms that the first hadn't, and missed 3. With a denser mesh (and a metal one layer thicker) or a wider sheet, the binding per atom of 12 clusters of four against free atoms moved by at most 0.09 eV (2%). Heaped less flat moved by at most 0.11 eV (10% of its mean size), but for one case whose new search missed the lowest heap, by 2.0 eV.", "doubts": ["Some of these results are doubtful; see the notes after them."], "energies_eV": {"binding per atom, against lone adatoms": {"r²SCAN+rVV10": 1.44}, "binding of the last atom, against a lone adatom": {"r²SCAN+rVV10": 1.77}, "energy per atom over the bulk metal": {"r²SCAN+rVV10": 4.31}, "binding per atom, against free atoms": {"r²SCAN+rVV10": 1.68}}, "changes_of_form": ["In PBEsol the flat cluster reacted with the surface.", "In rev-vdW-DF2 the flat cluster reacted with the surface."], "forms_not_found": {"heaped": "Of the heaped structures that r²SCAN+rVV10 followed, 1 became flat and 7 reacted with the surface."}, "reacted_over_the_lowest_intact_in_r²SCAN+rVV10_eV": -3.46, "structures_in_r²SCAN+rVV10": {"surface_cell_ang": [[12.86, 0.0], [-2.05, 12.69]], "flat": {"shape": "planar", "raised_atoms": 0, "distances_between_neighbours_ang": [2.12, 2.23, 2.42], "each_atom's_nearest_in_the_slab_ang": ["O 2.53", "H 2.14", "O 2.47"], "heights_over_the_clean_slab's_highest_atom_but_H_ang": [2.11, 2.51, 2.22], "largest_move_of_a_slab_atom_but_H_ang": 0.16, "bader_charge_e": 0.19, "atoms'_Hirshfeld_moments_muB": [0.9, -0.6, 1.6], "moment_of_the_cell_muB": 2.0, "highest_filled_and_lowest_empty_level_on_the_mesh_from_the_vacuum_eV": [-3.54, -2.49], "binding_within_the_cluster_lifted_off_and_frozen_eV": 4.11, "binding_of_that_frozen_cluster_to_the_slab_eV": 0.92, "distance_to_its_periodic_image_ang": 10.7, "atoms_from_its_middle_ang": ["Mo -1.30 0.16 -0.17", "Mo 0.60 1.02 0.23", "Mo 0.70 -1.19 -0.06"], "nearest_slab_atoms_ang": ["H 1.42 2.02 -1.48", "O 1.13 -2.25 -2.25", "O -2.57 0.84 -2.25", "H -0.39 -3.72 -0.92", "H -4.14 -0.57 -0.95", "Si -0.22 -3.20 -2.28", "Si 1.33 1.37 -2.82"]}, "reacted": {"shape": "planar", "distances_between_neighbours_ang": [2.25, 2.26, 2.26], "each_atom's_nearest_in_the_slab_ang": ["H 1.90, O 2.38, Si 2.67", "H 1.89, H 1.90, Si 2.49", "H 1.91, O 2.33"], "heights_over_the_clean_slab's_highest_atom_but_H_ang": [1.53, 2.47, 1.48], "slab_bonds_parted": {"H–Si": 2}, "largest_move_of_a_slab_atom_but_H_ang": 0.21, "bader_charge_e": 1.67, "atoms'_Hirshfeld_moments_muB": [0.9, 0.0, -0.9], "moment_of_the_cell_muB": 0.0, "highest_filled_and_lowest_empty_level_on_the_mesh_from_the_vacuum_eV": [-4.24, -2.86], "distance_to_its_periodic_image_ang": 10.6, "atoms_from_its_middle_ang": ["Mo -0.30 -1.24 -0.30", "Mo 1.10 0.26 0.64", "Mo -0.80 0.97 -0.34"], "nearest_slab_atoms_ang": ["H 1.28 -1.62 0.68", "H 0.40 2.03 0.71", "O 0.34 1.76 -2.21", "O -1.16 -2.03 -2.37", "Si 1.75 0.94 -1.66", "Si -2.02 -0.56 -2.23", "H -2.05 3.45 -0.59", "H 1.65 -3.40 -0.93", "Si -0.76 1.78 -3.43", "O -1.53 0.36 -3.53"]}}, "lone_adatom": {"binding_against_the_free_atom_eV": {"r²SCAN+rVV10": 0.24, "PBEsol": 0.12, "rev-vdW-DF2": 0.22}, "in_r²SCAN+rVV10": {"each_atom's_nearest_in_the_slab_ang": ["O 3.31"], "heights_over_the_clean_slab's_highest_atom_but_H_ang": [2.34], "largest_move_of_a_slab_atom_but_H_ang": 0.02, "bader_charge_e": 0.09, "atoms'_Hirshfeld_moments_muB": [5.7], "moment_of_the_cell_muB": 6.0, "highest_filled_and_lowest_empty_level_on_the_mesh_from_the_vacuum_eV": [-4.54, -1.21]}}, "free_atom's_unpaired_electrons": {"r²SCAN+rVV10": 6.0, "PBEsol": 6.0, "rev-vdW-DF2": 6.0, "HSE06+D3(BJ)": 6.0}, "bulk_metal_cohesive_energy_eV": {"r²SCAN+rVV10": 5.99, "PBEsol": 7.12, "rev-vdW-DF2": 6.76}, "clean_slab_in_r²SCAN+rVV10": {"band_edges_from_the_vacuum_on_a_2x2_mesh_through_Gamma_eV": [-8.14, -0.75]}, "other_runs": "Those of the lone adatom, the clean slab and the other references are in this pair's record of two atoms, and each smaller cluster's in its own.", "notes_on_the_results": {"doubts": ["With 1, 2 and 3 Mo a reacted structure lies lower in r²SCAN+rVV10, so the intact ones that the energies use are only metastable."]}, "run_times": ["relaxations with a learned potential, and not DFT, 4 runs (107 atoms): 1 to 24 s each on one shared H100.", "search for a cluster's structures on the learned potential PET-MAD-S v1.6.0 (107 atoms): 548 s on 8 vCPUs (Intel Xeon).", "search for a cluster's structures on the learned potential PET-OMat-S v1.0.0 (107 atoms): 691 s on 8 vCPUs (AMD EPYC).", "r²SCAN+rVV10 points of a first look at a cluster, in the DFT code, 10 runs (107 atoms): 226 to 1,021 s each on 8 vCPUs (AMD EPYC, AMD EPYC 9755, Intel Xeon).", "r²SCAN+rVV10 points of a first look at a cluster (first steps chosen on PET-OMat-S v1.0.0, corrected to them), in the DFT code, 5 runs (107 atoms): 284 to 1,201 s each on 8 vCPUs (AMD EPYC 9755, Intel Xeon).", "r²SCAN+rVV10 points of a first look at a cluster (first steps chosen on PET-MAD-S v1.6.0, corrected to them), in the DFT code, 4 runs (107 atoms): 270 to 915 s each on 8 vCPUs (AMD EPYC, Intel Xeon).", "r²SCAN+rVV10 points that relax a cluster, in the DFT code, 7 runs (107 atoms): 85 to 2,670 s each on 8 vCPUs (AMD EPYC, AMD EPYC 9755, Intel Xeon).", "r²SCAN+rVV10 points that relax a cluster (first steps chosen on PET-MAD-S v1.6.0, corrected to them), in the DFT code, 4 runs (107 atoms): 161 to 2,143 s each on 8 vCPUs (AMD EPYC, AMD EPYC 9755, Intel Xeon).", "r²SCAN+rVV10 points that relax a cluster, with the search for lower states, in the DFT code, 4 runs (107 atoms): 637 to 1,708 s each on 16 vCPUs (AMD EPYC 9755, Intel Xeon, Intel Xeon 6975P-C).", "r²SCAN+rVV10 points that relax a cluster, with the search for lower states (first steps chosen on PET-MAD-S v1.6.0, corrected to them), in the DFT code (107 atoms): 436 s on 16 vCPUs (AMD EPYC 9755).", "PBEsol points that relax a cluster, with the search for lower states, in the DFT code, 2 runs (107 atoms): 101 to 605 s each on 16 vCPUs (AMD EPYC).", "rev-vdW-DF2 points that relax a cluster, with the search for lower states, in the DFT code, 2 runs (107 atoms): 747 to 753 s each on 16 vCPUs (AMD EPYC, Intel Xeon).", "r²SCAN+rVV10 single points of a cluster lifted off its slab, with the search for lower states, in the DFT code (3 atoms): 215 s on 8 vCPUs (Intel Xeon)."]}